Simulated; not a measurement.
{"formula": "Fe4Co8Al3Si", "space_group": "R-3m", "property": "orbital make-up of the electronic states", "method": {"name": "r²SCAN, with Löwdin's projections of the states", "program": "our DFT code", "known_error": "In our tests on 61 crystals, our DFT code and VASP agreed within 0.05 eV on a centre and 1 point on a share nine times in ten, but another choice of orbitals often changes a share by 10 to 60% of itself, and typically moves a centre by 0.1 eV, or by 0.3 for an early metal's d and 0.7 for a metal's p."}, "notes": ["Our DFT code projects the states on free atoms' orbitals, made orthogonal by Löwdin's method, and our own script averages over energy, so counts and shares are approximate.", "A shell's centre is the mean energy of the middle 80% of its filled states, over all its element's atoms, and its marks are the means around their 10% and 90% points. Its count includes its share of the bonds, so a formally empty shell has one too.", "Energies are from the Fermi level, and states are counted down to −12 eV, or −17 for Al 3p and Si 3p. A shell may have gaps between its marks, so its centre is a mean and needn't be a level. Weight in a distant band can pull a mark far out, and the centre too.", "Densities of states are of both spins, and are converged to about 5%, except beside narrow peaks and in dips. Those at the Fermi level are averaged over about 0.1 eV, so beside a steep edge they take in its tail.", "The rest of the states lies in shells that aren't named, such as most elements' outer s, or in no orbital, as between the atoms. Most metals' empty p shells aren't projected on, so their neighbours' counts and shares take in part of that weight.", "The remaining notes are on the crystal's structure and ground state.", "r²SCAN can give a metal moments that are too large, or that the real one lacks, and can choose the wrong order."], "structure": {"cell": {"a": 3.99, "c": 39.101}, "sites": [["Fe", "6c", 0, 0, 0.1248], ["Fe", "6c", 0, 0, 0.3752], ["Co", "6c", 0, 0, 0.0629], ["Co", "6c", 0, 0, 0.1863], ["Co", "6c", 0, 0, 0.3124], ["Co", "6c", 0, 0, 0.4393], ["Al", "3a", 0, 0, 0], ["Al", "6c", 0, 0, 0.2497], ["Si", "3b", 0, 0, 0.5]], "relaxed_in": "r²SCAN", "starting_structure": "a guess, made by putting other elements into another crystal's structure, and relaxing or resizing it with learned potentials"}, "values": {"filled_shells": {"Fe 3d": {"electrons_per_atom": 6.6, "centre_eV": -3.36, "lower_mark_eV": -5.3, "upper_mark_eV": -1.6}, "Co 3d": {"electrons_per_atom": 7.9, "centre_eV": -2.27, "lower_mark_eV": -4.4, "upper_mark_eV": -0.8}, "Al 3p": {"electrons_per_atom": 2.7, "centre_eV": -3.94, "lower_mark_eV": -6.9, "upper_mark_eV": -1.2}, "Si 3p": {"electrons_per_atom": 3.3, "centre_eV": -4.78, "lower_mark_eV": -7.1, "upper_mark_eV": -1.6}}, "states_at_the_fermi_level_per_eV_per_atom": 0.17, "mean_states_per_eV_per_atom_in_ranges_from_the_fermi_level": {"−1.5 to 0 eV": 0.88, "−0.3 to 0 eV": 0.22, "0 to 0.3 eV": 0.17, "0 to 1.5 eV": 0.67}, "shares_at_the_fermi_level_percent": {"Co 3d": 40, "Al 3p": 21, "Fe 3d": 10, "Si 3p": 7, "the rest": 22}, "states_at_the_fermi_level_per_eV_per_atom_of_its_element": {"Fe 3d": 0.071, "Co 3d": 0.14, "Al 3p": 0.2, "Si 3p": 0.19}}, "ground_state": {"method": "r²SCAN", "program": "our DFT code", "energy_above_hull_meV_per_atom": 0, "magnetic_order": "ferromagnetic"}, "notes_on_the_results": {"notes": ["Within 1.5 eV of the Fermi level the density of states, per eV and atom and averaged over about 0.1 eV, is highest (1.78) at +1.25 eV. Within 1.5 eV of the Fermi level it is lowest (0.15) at +0.45 eV."]}, "run_times": {"this_property": ["Our DFT code, r²SCAN single point with density of states (16 atoms, 10×10×10 k-mesh, 19×19×19 k-mesh for the density of states, spin-polarised): 3.5 min on 16 vCPUs (AMD EPYC)."]}}